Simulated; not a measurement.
{"material": "Fm-3m Ca(110) on R-3m KErTe₂(10-14)", "family": "metals on semiconductors and insulators", "design": {"substrate": "KErTe2", "film": "Ca", "fit": 1}, "method": "One abrupt interface between two stoichiometric slabs in vacuum, at 0 K, with the film strained to the substrate. Indices are on the axes of each space group's standard setting. Each crystal was relaxed beforehand in r²SCAN+rVV10 in VASP. The learned potential PET-MAD ranked its faces and endings, and with D3 chose the arrangement, and but for magnetic metals and some other magnets set the film's thinning and inner displacements and each slab's far face, which DFT holds as they are. r²SCAN+rVV10 in our DFT code (PAW, 480 eV, dipole correction) relaxed up to 6 Å on each side of the interface, and the same atoms of each slab alone, for up to three pairs of endings. The values are those of the pair with the highest work of separation less the cost of its two cuts, which is the potential's less what the bare slabs gain in DFT. Band edges are those of the unstrained bulk crystals in HSE06, plus any spin–orbit shift from r²SCAN in VASP, lined up by the atoms' potentials in each slab's middle, and followed to the interface along any field there.", "check_against_measurements": {"summary": "The barriers were compared with published measurements on 249 pairs, whatever face was measured and with a pair's two barriers related by its measured gap, and were 0.45 eV off for electrons and 0.53 for holes (root mean square), with the largest misses on wide gaps. Their differences between two substrates under one metal beat predicting none, though for electrons only narrowly without the gaps of over 5 eV, but those between two metals on one substrate didn't: they were 0.44 eV off against 0.38, though 70% of those measured at 0.2 eV or more had the right sign. The works were compared with those of 62 pairs, mostly from liquid drops on ceramics or glass and then raised by 28% (the median by which the solid metals' calculated surface energies exceed their liquids' measured surface tensions), and were 0.76 J/m² too high on average, most of all on nitrides, SiC and diamond, and their differences were worse than predicting none (1.04 against 0.54 J/m²). The dipole is unchecked. Where two metals' barriers were calculated to differ by 0.65 eV or more, the measured difference was typically a third of that, so a ranking of metals is the calculation's, and may not hold in real contacts. The 25 electron barriers that were calculated at 0.6 eV or less, with 1.5 eV or more for holes, were 0.5 eV too low on average. About a fifth of the library was added after this comparison: most of its magnets, ordered alloys and semimetals, every crystal of over 24 atoms, and those with Pr, Nd or a noble gas. Eleven electron barriers with those metals, seven of them Cr's, were then 0.77 eV off, or 0.43 without Cr on BN, which was 2.2 eV too low. Three more were stopped unfinished.", "properties": {"electron barrier": {"bar": "missed, with an error in a change of substrate of 0.63 eV, against a bar of 0.40 and 1.31 for predicting no change", "least_change_taken_as_resolved": "0.65 eV"}, "hole barrier": {"bar": "missed, with an error in a change of substrate of 0.80 eV, against a bar of 0.40 and 1.71 for predicting no change", "least_change_taken_as_resolved": "0.8 eV"}}, "failed": {"a barrier's change between two metals on one substrate": "an error of 0.44 eV, against a bar of 0.40 and 0.38 for predicting no change", "work of separation": "an error in a change of 1.04 J/m², against a bar of 0.45 and 0.54 for predicting no change"}}, "known_limit": "Against measurements of liquid metals on crystals with a gap, this method's works of separation did worse than predicting no change. They are those of ideal, clean faces, and can be many times the measured ones, above all on diamond, SiC and nitrides. Where our DFT code holds a lanthanide's 4f shell in the core, it uses pslibrary's PAW files with an added f projector. That projector was set by agreement with VASP, so a repeat in VASP isn't wholly independent.", "warnings": ["The 4f electrons of Er are held in the core, as for a trivalent atom, by pslibrary's PAW files with an added f projector that was set by agreement with VASP.", "Nothing tests how far the two crystals would react in time, or whether this interface could be grown. Other faces, endings or oxygen contents can give very different values."], "caution": "Some of these results are doubtful; see the notes after them.", "substrate": {"formula": "KErTe2", "space_group": "R-3m", "lattice_lengths_A": [4.428, 4.428, 24.321], "face": "(10-14)", "cells_in_the_ending": 1, "outer_planes_before_relaxing": "KErTe, Te at 0.3 Å", "on_the_relaxed_bare_face": "each element's outermost atom lies at a depth of 0.0 Å for Te, 0.1 Å for K and 0.5 Å for Er", "hse06_gap_eV": 1.65, "r2scan_rvv10_gap_without_spin_orbit_coupling_eV": 1.6, "spin_orbit_coupling_included": true, "bare_ionisation_energy_eV": 4.56, "bare_electron_affinity_eV": 2.92}, "film": {"formula": "Ca", "space_group": "Fm-3m", "lattice_lengths_A": [5.555, 5.555, 5.555], "face": "(110)", "cells_in_the_ending": 1, "outer_planes_before_relaxing": "Ca, Ca at 2.0 Å", "note": "The lattice lengths are the unstrained crystal's, and the bare levels the strained film's.", "bare_work_function_eV": 2.94}, "fit": "6 cells of Ca(110) on 3 of KErTe₂(10-14), with [1-1-1] along [20-2-1], in 127.3 Å² and 108 atoms; the film is strained by −0.4% and −2.4% in the plane and +0.9% along its normal", "values": {"electron_barrier_eV": 0.16, "hole_barrier_eV": 1.48, "work_of_separation_J_per_m2": 0.54, "shortest_distance_across_A": 3.08, "interface_dipole_eV": -0.14}, "standard_errors": {"electron_barrier_eV": 0.2, "hole_barrier_eV": 0.2, "interface_dipole_eV": 0.2}, "definitions": {"electron_barrier_eV": "The substrate's conduction edge less the Fermi level.", "hole_barrier_eV": "The Fermi level less the substrate's valence edge.", "work_of_separation_J_per_m2": "The energy to part the interface into two relaxed slabs, with the film still strained.", "shortest_distance_across_A": "The shortest distance between an atom of the substrate and one of the film.", "interface_dipole_eV": "How far joining raises the film's levels against the substrate's, from where a common vacuum level puts them.", "standard_errors": "Rough allowances for tied endings, a field in a slab, charge in r²SCAN's bands or a semimetal's gap on the k-mesh. They aren't statistical, and leave out the method's own error."}, "search": ["the learned potential PET-MAD, with D3's dispersion, relaxed 32 placings, and has a work of separation of 0.59 J/m² for this one", "KErTe₂ ends, before relaxing and in one cell of its face, in KErTe, Te at 0.3 Å", "the potential has no spin, and was given Y in place of Er"], "other_endings": [], "bonding": "shortest distance across 3.08 Å (Ca–Te, the film's atom first); contacts within 1.17 times their covalent radii and 0.7 Å of both atoms' shortest: Ca–Te 7.9 per nm² at 3.08–3.67 Å, Ca–Er 3.1 per nm² at 3.49–3.75 Å, Ca–K 2.4 per nm² at 3.54–3.88 Å", "structure": {"cell_A": [[0.0, 9.585, 0.0], [-13.285, 0.0, 0.0], [0.0, 0.0, 43.2]], "symbols": "Te K Er Te Te K Er Te Te K Er Te Te K Er Te Te K Er Te Te K Er Te Te K Er Te Te K Er Te Te K Er Te Te K Er Te Te K Er Te Te K Er Te Te K Er Te Te K Er Te Te K Er Te Te K Er Te Te K Er Te Te K Er Te Ca Ca Ca Ca Ca Ca Ca Ca Ca Ca Ca Ca Ca Ca Ca Ca Ca Ca Ca Ca Ca Ca Ca Ca Ca Ca Ca Ca Ca Ca Ca Ca Ca Ca Ca Ca", "substrate_atoms": 72, "positions_from_the_learned_potential_A": [[-8.86, 1.96, 7.05], [-6.64, 8.83, 7.19], [-6.64, 3.94, 7.56], [-4.43, 6.11, 7.44], [-6.65, 4.01, 10.54], [-4.43, 1.35, 10.53], [-4.43, 6.19, 10.55], [-6.64, 8.3, 10.72], [-8.86, 6.12, 13.67], [-6.64, 3.45, 13.84], [-6.64, 8.24, 13.84], [-4.43, 0.77, 14.02], [-6.64, 8.17, 16.91], [-4.43, 5.49, 17.09], [-4.43, 0.7, 17.09], [-6.64, 2.82, 17.26], [-8.89, 0.63, 20.21], [-6.62, 7.59, 20.36], [-6.68, 2.76, 20.35], [-4.45, 4.91, 20.41], [-6.74, 2.67, 23.57], [-8.93, 9.5, 23.44], [-8.79, 5.03, 23.62], [-6.45, 6.96, 24.11], [-4.43, 1.96, 7.05], [-2.21, 8.83, 7.19], [-2.22, 3.94, 7.56], [-0.0, 6.11, 7.44], [-2.22, 4.01, 10.54], [-13.29, 1.35, 10.53], [-0.0, 6.19, 10.55], [-2.22, 8.3, 10.72], [-4.43, 6.12, 13.67], [-2.21, 3.45, 13.84], [-2.21, 8.24, 13.84], [-0.0, 0.77, 14.02], [-2.21, 8.17, 16.91], [-0.0, 5.49, 17.09], [-0.0, 0.7, 17.09], [-2.21, 2.82, 17.26], [-4.44, 0.63, 20.23], [-2.21, 7.58, 20.37], [-2.21, 2.76, 20.26], [-13.28, 4.93, 20.54], [-2.2, 2.65, 23.35], [-4.36, 0.1, 23.61], [-4.45, 4.72, 23.38], [-2.28, 6.96, 23.97], [-13.28, 1.96, 7.05], [-11.07, 8.83, 7.19], [-11.07, 3.94, 7.56], [-8.86, 6.11, 7.44], [-11.07, 4.01, 10.54], [-8.86, 1.35, 10.53], [-8.86, 6.19, 10.55], [-11.07, 8.3, 10.72], [-13.29, 6.12, 13.67], [-11.07, 3.45, 13.84], [-11.07, 8.24, 13.84], [-8.86, 0.77, 14.02], [-11.07, 8.17, 16.91], [-8.86, 5.49, 17.09], [-8.86, 0.7, 17.09], [-11.07, 2.82, 17.26], [-13.25, 0.65, 20.2], [-11.1, 7.56, 20.34], [-11.05, 2.82, 20.36], [-8.85, 4.97, 20.55], [-10.99, 2.86, 23.76], [-13.17, 0.24, 23.44], [-0.1, 4.87, 23.6], [-11.21, 7.03, 24.08], [-12.15, 2.23, 36.15], [-13.26, 8.62, 34.22], [-12.15, 2.23, 32.28], [-13.25, 8.52, 30.3], [-12.26, 1.95, 28.33], [-0.26, 7.9, 26.35], [-5.51, 2.23, 36.15], [-6.62, 8.62, 34.22], [-5.51, 2.23, 32.28], [-6.63, 8.66, 30.31], [-5.41, 2.49, 28.25], [-6.61, 8.82, 26.66], [-1.08, 5.43, 36.15], [-2.19, 2.23, 34.22], [-1.08, 5.43, 32.28], [-2.2, 2.27, 30.4], [-1.05, 5.26, 28.58], [-2.15, 2.48, 26.4], [-7.73, 5.43, 36.15], [-8.83, 2.23, 34.22], [-7.72, 5.43, 32.28], [-8.83, 2.21, 30.12], [-7.72, 5.49, 28.23], [-8.78, 2.37, 26.2], [-3.3, 8.62, 36.15], [-4.41, 5.43, 34.22], [-3.29, 8.62, 32.28], [-4.41, 5.53, 30.31], [-3.22, 8.9, 28.53], [-4.14, 6.03, 26.54], [-9.94, 8.62, 36.15], [-11.05, 5.43, 34.22], [-9.94, 8.62, 32.28], [-11.02, 5.36, 30.32], [-10.05, 8.53, 28.23], [-11.15, 5.04, 26.55]], "relaxed_positions_A": [[-8.86, 1.96, 7.05], [-6.64, 8.83, 7.19], [-6.64, 3.94, 7.56], [-4.43, 6.11, 7.44], [-6.65, 4.01, 10.54], [-4.43, 1.35, 10.53], [-4.43, 6.19, 10.55], [-6.64, 8.3, 10.72], [-8.86, 6.12, 13.67], [-6.64, 3.45, 13.84], [-6.64, 8.24, 13.84], [-4.43, 0.77, 14.02], [-6.64, 8.17, 16.91], [-4.43, 5.49, 17.09], [-4.43, 0.7, 17.09], [-6.64, 2.82, 17.26], [-8.89, 0.65, 20.17], [-6.62, 7.58, 20.37], [-6.69, 2.75, 20.33], [-4.45, 4.86, 20.4], [-6.75, 2.71, 23.46], [-8.95, 9.49, 23.44], [-8.8, 5.01, 23.52], [-6.49, 6.93, 24.01], [-4.43, 1.96, 7.05], [-2.21, 8.83, 7.19], [-2.22, 3.94, 7.56], [-0.0, 6.11, 7.44], [-2.22, 4.01, 10.54], [-13.29, 1.35, 10.53], [-0.0, 6.19, 10.55], [-2.22, 8.3, 10.72], [-4.43, 6.12, 13.67], [-2.21, 3.45, 13.84], [-2.21, 8.24, 13.84], [0.0, 0.77, 14.02], [-2.21, 8.17, 16.91], [0.0, 5.49, 17.09], [0.0, 0.7, 17.09], [-2.21, 2.82, 17.26], [-4.45, 0.65, 20.18], [-2.22, 7.58, 20.36], [-2.21, 2.74, 20.26], [-13.3, 4.89, 20.49], [-2.23, 2.68, 23.31], [-4.38, 0.11, 23.61], [-4.48, 4.73, 23.32], [-2.29, 6.9, 23.85], [-13.28, 1.96, 7.05], [-11.07, 8.83, 7.19], [-11.07, 3.94, 7.56], [-8.86, 6.11, 7.44], [-11.07, 4.01, 10.54], [-8.86, 1.35, 10.53], [-8.86, 6.19, 10.55], [-11.07, 8.3, 10.72], [-13.29, 6.12, 13.67], [-11.07, 3.45, 13.84], [-11.07, 8.24, 13.84], [-8.86, 0.77, 14.02], [-11.07, 8.17, 16.91], [-8.86, 5.49, 17.09], [-8.86, 0.7, 17.09], [-11.07, 2.82, 17.26], [-13.26, 0.66, 20.15], [-11.11, 7.55, 20.34], [-11.05, 2.81, 20.37], [-8.86, 4.94, 20.5], [-10.99, 2.87, 23.61], [-13.18, 0.27, 23.44], [-0.09, 4.84, 23.48], [-11.23, 6.98, 23.96], [-12.14, 2.21, 36.19], [-13.24, 8.6, 34.27], [-12.13, 2.21, 32.32], [-13.22, 8.5, 30.32], [-12.27, 1.94, 28.31], [-0.3, 7.79, 26.3], [-5.49, 2.21, 36.19], [-6.6, 8.6, 34.27], [-5.49, 2.21, 32.32], [-6.63, 8.62, 30.33], [-5.37, 2.44, 28.29], [-6.59, 8.73, 26.65], [-1.06, 5.4, 36.19], [-2.17, 2.21, 34.27], [-1.06, 5.4, 32.32], [-2.18, 2.25, 30.46], [-0.99, 5.24, 28.63], [-2.17, 2.52, 26.39], [-7.71, 5.4, 36.19], [-8.82, 2.21, 34.27], [-7.7, 5.4, 32.32], [-8.83, 2.18, 30.12], [-7.71, 5.45, 28.2], [-8.71, 2.37, 26.18], [-3.28, 8.6, 36.19], [-4.39, 5.4, 34.27], [-3.28, 8.6, 32.32], [-4.39, 5.52, 30.31], [-3.21, 8.88, 28.54], [-3.99, 6.0, 26.54], [-9.92, 8.6, 36.19], [-11.03, 5.4, 34.27], [-9.92, 8.6, 32.32], [-10.97, 5.34, 30.32], [-10.04, 8.51, 28.22], [-11.12, 5.01, 26.46]], "largest_force_eV_per_A": 0.027}, "notes_on_the_results": {"warnings": ["The Fermi level has reached r²SCAN's own conduction band, whose carriers hold it back, so the barriers are less sure. The edges are read just behind the relaxed atoms."]}, "run_times": ["structure search with the learned potential PET-MAD and D3 (108 atoms): 66 s on 16 vCPUs (Intel Xeon).", "r²SCAN+rVV10 potentials and edges of a bulk crystal in our DFT code (4 atoms): 7 s on 16 vCPUs (AMD EPYC).", "HSE06 band edges of a bulk crystal in our DFT code (4 atoms): 27 s on 16 vCPUs (AMD EPYC).", "r²SCAN+rVV10 relaxation of a slab in our DFT code, 2 runs (72 to 108 atoms): 123 to 531 s each on 16 vCPUs (Intel Xeon).", "r²SCAN+rVV10 single point of a slab in our DFT code, 2 runs (72 to 108 atoms): 189 to 519 s each on 16 vCPUs (Intel Xeon).", "r²SCAN+rVV10 relaxation of a slab in our DFT code (36 atoms): 55 s on 16 vCPUs (Intel Xeon).", "r²SCAN+rVV10 single point of a slab in our DFT code (36 atoms): 250 s on 16 vCPUs (Intel Xeon)."]}